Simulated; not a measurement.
{"material": "Pnma Rb₂ZnCl₄(001) on Pmn2₁ Te₂SO₇(010)", "family": "junctions of semiconductors and insulators", "design": {"substrate": "Te2SO7", "film": "Rb2ZnCl4", "fit": 1}, "method": "One abrupt interface between two stoichiometric slabs in vacuum, at 0 K, with the film strained to the substrate. Indices are on the axes of each space group's standard setting. Each crystal was relaxed beforehand in r²SCAN+rVV10 in VASP. The learned potential PET-MAD ranked its faces and endings, and with D3 chose the arrangement, and but for magnetic metals and some other magnets set the film's thinning and inner displacements and each slab's far face, which DFT holds as they are. r²SCAN+rVV10 in our DFT code (PAW, 480 eV, dipole correction) relaxed up to 6 Å on each side of the interface, and the same atoms of each slab alone, for up to three pairs of endings. The values are those of the pair with the highest work of separation less the cost of its two cuts, which is the potential's less what the bare slabs gain in DFT. Band edges are those of the unstrained bulk crystals in HSE06, plus any spin–orbit shift from r²SCAN in VASP, lined up by the atoms' potentials in each slab's middle, and followed to the interface along any field there.", "check_against_measurements": {"summary": "The valence offsets were compared with published measurements on 103 pairs, whatever face was measured, and the conduction offsets on 40, many of them derived from measured gaps. They were 0.91 and 0.93 eV off (root mean square). Half of the valence offsets were within 0.38 eV, but 19 missed by over 1 eV, and the worst by 3.9 eV. Sorted afterwards, those with a face that is said to be made neutral by a partly filled plane, or with a warning of a field, did no better than predicting no change, and those with a gap of over 6 eV were about 1.2 eV off. The work and the dipole are unchecked. About a fifth of the library was added after this comparison: most of its magnets, ordered alloys and semimetals, every crystal of over 24 atoms, and those with Pr, Nd or a noble gas.", "properties": {"valence offset": {"bar": "missed, with a mean error in a change of 0.92 eV, against a bar of 0.35 and 1.76 for predicting no change", "least_change_taken_as_resolved": "0.95 eV"}, "conduction offset": {"bar": "missed, with a mean error in a change of 0.70 eV, against a bar of 0.35 and 1.42 for predicting no change", "least_change_taken_as_resolved": "0.95 eV"}}}, "warnings": ["Only those faces of Rb₂ZnCl₄ that have small cells were tried, so it may have one of lower energy.", "Nothing tests how far the two crystals would react in time, or whether this interface could be grown. Other faces, endings or oxygen contents can give very different values."], "caution": "Some of these results are doubtful; see the notes after them.", "substrate": {"formula": "Te2SO7", "space_group": "Pmn2_1", "lattice_lengths_A": [8.824, 6.931, 4.598], "face": "(010)", "cells_in_the_ending": 1, "outer_planes_before_relaxing": "O, SO₂ at 1.5 Å, O at 2.4 Å", "on_the_relaxed_bare_face": "each element's outermost atom lies at a depth of 0.0 Å for O, 1.3 Å for S and 3.2 Å for Te", "hse06_gap_eV": 4.83, "r2scan_rvv10_gap_without_spin_orbit_coupling_eV": 4.11, "spin_orbit_coupling_included": true, "bare_ionisation_energy_eV": 9.12, "bare_electron_affinity_eV": 4.29}, "film": {"formula": "Rb2ZnCl4", "space_group": "Pnma", "lattice_lengths_A": [9.216, 7.102, 12.592], "face": "(001)", "cells_in_the_ending": 1, "outer_planes_before_relaxing": "RbCl₂, RbZnCl₂ at 1.2 Å", "on_the_relaxed_bare_face": "each element's outermost atom lies at a depth of 0.0 Å for Cl, 0.5 Å for Rb and 1.5 Å for Zn", "note": "The lattice lengths are the unstrained crystal's, and the bare levels the strained film's.", "hse06_gap_eV": 5.96, "r2scan_rvv10_gap_without_spin_orbit_coupling_eV": 5.14, "spin_orbit_coupling_included": true, "bare_ionisation_energy_eV": 7.77, "bare_electron_affinity_eV": 1.81}, "fit": "2 cells of Rb₂ZnCl₄(001) on 3 of Te₂SO₇(010), with [100] along [100], in 121.7 Å² and 264 atoms; the film is strained by −2.9% and −4.2% in the plane and +3.4% along its normal", "values": {"valence_offset_eV": 1.41, "conduction_offset_eV": 2.55, "work_of_separation_J_per_m2": 0.22, "shortest_distance_across_A": 2.8, "interface_dipole_eV": 0.07, "alignment": "staggered (type II), with the lower conduction edge in Te₂SO₇ and the higher valence edge in Rb₂ZnCl₄"}, "standard_errors": {}, "definitions": {"valence_offset_eV": "The film's valence edge less the substrate's.", "conduction_offset_eV": "The film's conduction edge less the substrate's.", "work_of_separation_J_per_m2": "The energy to part the interface into two relaxed slabs, with the film still strained.", "shortest_distance_across_A": "The shortest distance between an atom of the substrate and one of the film.", "interface_dipole_eV": "How far joining raises the film's levels against the substrate's, from where a common vacuum level puts them."}, "search": ["the learned potential PET-MAD, with D3's dispersion, relaxed 32 placings, and has a work of separation of 0.29 J/m² for this one", "Te₂SO₇ ends, before relaxing and in one cell of its face, in O, SO₂ at 1.5 Å, O at 2.4 Å", "Rb₂ZnCl₄ ends, before relaxing and in one cell of its face, in RbCl₂, RbZnCl₂ at 1.2 Å"], "other_endings": [], "bonding": "shortest distance across 2.80 Å (Rb–O, the film's atom first); contacts within 1.17 times their covalent radii and 0.7 Å of both atoms' shortest: Rb–O 6.6 per nm² at 2.80–3.26 Å, Rb–S 0.8 per nm² at 3.69 Å", "structure": {"cell_A": [[0.0, 8.824, 0.0], [-13.794, 0.0, 0.0], [0.0, 0.0, 56.0]], "symbols": "O S O O O Te Te O O O O O O Te Te O O O O S S O O O O Te Te O O O O O O Te Te O O O O S S O O O O Te Te O O O O O O Te Te O O O S O O S O O O Te Te O O O O O O Te Te O O O O S S O O O O Te Te O O O O O O Te Te O O O O S S O O O O Te Te O O O O O O Te Te O O O S O O S O O O Te Te O O O O O O Te Te O O O O S S O O O O Te Te O O O O O O Te Te O O O O S S O O O O Te Te O O O O O O Te Te O O O S O Rb Cl Cl Cl Cl Rb Zn Zn Rb Cl Cl Cl Cl Rb Rb Cl Cl Cl Cl Rb Zn Zn Rb Cl Cl Cl Cl Rb Rb Cl Cl Cl Cl Rb Zn Zn Rb Cl Cl Cl Cl Rb Rb Cl Cl Cl Cl Rb Zn Zn Rb Cl Cl Cl Cl Rb Rb Cl Cl Cl Cl Rb Zn Zn Rb Cl Cl Cl Cl Rb Rb Cl Cl Cl Cl Rb Zn Zn Rb Cl Cl Cl Cl Rb", "substrate_atoms": 180, "positions_from_the_learned_potential_A": [[-8.88, 4.42, 7.1], [-4.87, 4.42, 8.39], [-5.73, 3.19, 8.6], [-5.73, 5.64, 8.6], [-8.47, 4.41, 9.52], [-6.89, 2.67, 10.37], [-6.9, 6.15, 10.38], [-5.22, 1.97, 10.98], [-5.23, 6.86, 10.99], [-6.38, 4.41, 11.04], [-8.68, 8.82, 12.33], [-7.51, 2.4, 12.29], [-7.52, 6.41, 12.3], [-4.6, 1.78, 12.9], [-4.61, 7.05, 12.9], [-9.06, 4.41, 13.9], [-6.17, 0.0, 14.03], [-8.09, 1.22, 14.82], [-8.09, 7.6, 14.82], [-7.26, 0.0, 15.02], [-4.96, 4.41, 15.27], [-5.79, 3.19, 15.47], [-5.79, 5.63, 15.47], [-8.47, 4.41, 16.26], [-6.76, 0.0, 16.39], [-6.91, 2.64, 17.37], [-6.91, 6.18, 17.37], [-5.19, 2.09, 17.95], [-5.19, 6.73, 17.95], [-6.48, 4.41, 17.98], [-8.78, 0.0, 19.24], [-7.49, 2.32, 19.26], [-7.49, 6.5, 19.26], [-4.62, 1.77, 19.85], [-4.62, 7.06, 19.85], [-9.06, 4.41, 20.83], [-6.17, 0.0, 20.96], [-8.09, 1.22, 21.75], [-8.09, 7.6, 21.75], [-7.26, 0.0, 21.95], [-4.96, 4.41, 22.2], [-5.79, 3.19, 22.4], [-5.79, 5.63, 22.4], [-8.47, 4.41, 23.19], [-6.76, 8.82, 23.33], [-6.9, 2.64, 24.29], [-6.9, 6.19, 24.28], [-5.22, 2.0, 24.93], [-5.22, 6.82, 24.9], [-6.37, 4.41, 24.87], [-8.69, 8.82, 26.17], [-7.53, 2.46, 26.22], [-7.54, 6.38, 26.21], [-4.59, 1.74, 26.83], [-4.6, 7.07, 26.82], [-6.21, 0.01, 27.57], [-8.02, 1.22, 28.62], [-8.0, 7.62, 28.65], [-7.14, 0.02, 28.76], [-6.41, 0.04, 29.99], [-4.28, 4.42, 7.1], [-0.27, 4.42, 8.39], [-1.14, 3.19, 8.6], [-1.13, 5.64, 8.6], [-3.87, 4.41, 9.52], [-2.29, 2.67, 10.37], [-2.3, 6.15, 10.38], [-0.62, 1.97, 10.98], [-0.63, 6.86, 10.99], [-1.78, 4.41, 11.04], [-4.08, 8.82, 12.33], [-2.91, 2.4, 12.29], [-2.92, 6.41, 12.3], [-0.0, 1.78, 12.9], [-0.01, 7.05, 12.9], [-4.46, 4.41, 13.9], [-1.58, 0.0, 14.03], [-3.5, 1.22, 14.82], [-3.5, 7.6, 14.82], [-2.66, 0.0, 15.02], [-0.36, 4.41, 15.27], [-1.2, 3.19, 15.47], [-1.2, 5.63, 15.47], [-3.88, 4.41, 16.26], [-2.16, 0.0, 16.39], [-2.32, 2.64, 17.37], [-2.32, 6.18, 17.37], [-0.6, 2.09, 17.95], [-0.6, 6.73, 17.95], [-1.88, 4.41, 17.98], [-4.18, 0.0, 19.24], [-2.9, 2.32, 19.26], [-2.9, 6.5, 19.26], [-0.02, 1.77, 19.85], [-0.02, 7.06, 19.85], [-4.46, 4.41, 20.83], [-1.58, 0.0, 20.96], [-3.5, 1.22, 21.75], [-3.5, 7.6, 21.75], [-2.66, 0.0, 21.95], [-0.36, 4.41, 22.2], [-1.2, 3.19, 22.4], [-1.2, 5.63, 22.4], [-3.88, 4.41, 23.19], [-2.17, 8.82, 23.33], [-2.3, 2.63, 24.29], [-2.34, 6.17, 24.28], [-0.6, 2.02, 24.89], [-0.64, 6.82, 24.88], [-1.79, 4.41, 24.87], [-4.06, 8.81, 26.19], [-2.9, 2.42, 26.23], [-2.94, 6.35, 26.21], [-0.01, 1.75, 26.81], [-0.04, 7.08, 26.77], [-1.57, 8.81, 27.68], [-3.44, 1.15, 28.68], [-3.41, 7.54, 28.61], [-2.56, 8.77, 28.81], [-1.93, 8.73, 30.09], [-13.47, 4.42, 7.1], [-9.47, 4.42, 8.39], [-10.33, 3.19, 8.6], [-10.33, 5.64, 8.6], [-13.06, 4.41, 9.52], [-11.49, 2.67, 10.37], [-11.5, 6.15, 10.38], [-9.82, 1.97, 10.98], [-9.83, 6.86, 10.99], [-10.98, 4.41, 11.04], [-13.28, 8.82, 12.33], [-12.11, 2.4, 12.29], [-12.12, 6.41, 12.3], [-9.2, 1.78, 12.9], [-9.2, 7.05, 12.9], [-13.66, 4.41, 13.9], [-10.77, 0.0, 14.03], [-12.69, 1.22, 14.82], [-12.69, 7.6, 14.82], [-11.86, 0.0, 15.02], [-9.56, 4.41, 15.27], [-10.39, 3.19, 15.47], [-10.39, 5.63, 15.47], [-13.07, 4.41, 16.26], [-11.36, 0.0, 16.39], [-11.51, 2.64, 17.37], [-11.51, 6.18, 17.37], [-9.79, 2.09, 17.95], [-9.79, 6.73, 17.95], [-11.08, 4.41, 17.98], [-13.38, 0.0, 19.24], [-12.09, 2.32, 19.26], [-12.09, 6.5, 19.26], [-9.21, 1.77, 19.85], [-9.21, 7.06, 19.85], [-13.66, 4.41, 20.83], [-10.77, 0.0, 20.96], [-12.69, 1.22, 21.75], [-12.69, 7.6, 21.75], [-11.86, 0.0, 21.95], [-9.56, 4.41, 22.2], [-10.39, 3.19, 22.4], [-10.39, 5.63, 22.4], [-13.07, 4.41, 23.19], [-11.36, 8.82, 23.33], [-11.51, 2.63, 24.28], [-11.52, 6.18, 24.28], [-9.81, 2.0, 24.9], [-9.83, 6.82, 24.91], [-10.99, 4.41, 24.87], [-13.29, 8.82, 26.15], [-12.13, 2.44, 26.21], [-12.15, 6.37, 26.2], [-9.2, 1.75, 26.81], [-9.21, 7.07, 26.8], [-10.81, 8.8, 27.65], [-12.66, 1.21, 28.6], [-12.66, 7.6, 28.63], [-11.79, 8.82, 28.78], [-11.16, 0.02, 30.06], [-11.03, 6.98, 48.9], [-9.36, 0.82, 48.77], [-12.7, 0.81, 48.75], [-11.04, 3.98, 47.88], [-7.6, 6.45, 47.91], [-7.59, 3.32, 47.6], [-7.59, 8.7, 47.78], [-11.04, 4.76, 45.76], [-11.03, 1.25, 45.72], [-11.05, 6.98, 45.61], [-7.6, 0.66, 45.62], [-9.28, 3.86, 44.68], [-5.9, 3.85, 44.69], [-7.59, 6.57, 44.43], [-7.59, 2.15, 42.5], [-9.27, 8.25, 42.24], [-5.9, 8.25, 42.25], [-7.59, 5.11, 41.33], [-11.04, 2.53, 41.28], [-11.04, 5.62, 41.23], [-11.04, 0.31, 41.18], [-7.59, 4.26, 39.23], [-7.59, 7.78, 39.18], [-7.59, 2.04, 39.13], [-11.04, 8.28, 39.08], [-9.35, 5.15, 38.17], [-12.72, 5.15, 38.17], [-11.04, 2.43, 37.92], [-11.22, 6.75, 35.86], [-9.57, 0.61, 35.74], [-13.18, 0.5, 36.33], [-11.14, 3.76, 34.76], [-7.67, 6.3, 34.9], [-7.63, 3.21, 35.11], [-7.65, 8.52, 34.95], [-10.7, 4.6, 32.64], [-10.64, 1.18, 32.57], [-10.72, 6.84, 32.65], [-7.29, 0.64, 32.95], [-8.71, 3.75, 32.03], [-5.37, 4.25, 30.1], [-7.33, 6.54, 31.55], [-4.13, 6.98, 48.9], [-2.47, 0.82, 48.77], [-5.81, 0.81, 48.75], [-4.15, 3.98, 47.88], [-0.71, 6.45, 47.91], [-0.69, 3.32, 47.6], [-0.69, 8.7, 47.78], [-4.14, 4.76, 45.76], [-4.14, 1.25, 45.72], [-4.15, 6.98, 45.61], [-0.71, 0.66, 45.62], [-2.39, 3.86, 44.68], [-12.8, 3.85, 44.69], [-0.69, 6.57, 44.43], [-0.69, 2.15, 42.5], [-2.37, 8.25, 42.24], [-12.8, 8.25, 42.25], [-0.69, 5.11, 41.33], [-4.14, 2.53, 41.28], [-4.14, 5.62, 41.23], [-4.14, 0.31, 41.18], [-0.69, 4.26, 39.23], [-0.69, 7.78, 39.18], [-0.69, 2.04, 39.13], [-4.14, 8.28, 39.08], [-2.46, 5.15, 38.17], [-5.82, 5.15, 38.17], [-4.14, 2.43, 37.92], [-4.19, 6.69, 35.57], [-2.79, 0.84, 35.16], [-6.1, 0.4, 36.42], [-4.63, 3.86, 33.87], [-0.89, 6.41, 34.74], [-0.68, 3.31, 34.27], [-0.82, 8.66, 34.71], [-4.04, 4.82, 31.84], [-4.23, 1.34, 31.74], [-4.09, 7.02, 32.29], [-0.08, 0.61, 32.73], [-2.03, 3.93, 31.37], [-12.34, 3.79, 31.35], [-0.18, 6.61, 31.34]], "relaxed_positions_A": [[-8.88, 4.42, 7.1], [-4.87, 4.42, 8.39], [-5.73, 3.19, 8.6], [-5.73, 5.64, 8.6], [-8.47, 4.41, 9.52], [-6.89, 2.67, 10.37], [-6.9, 6.15, 10.38], [-5.22, 1.97, 10.98], [-5.23, 6.86, 10.99], [-6.38, 4.41, 11.04], [-8.68, 8.82, 12.33], [-7.51, 2.4, 12.29], [-7.52, 6.41, 12.3], [-4.6, 1.78, 12.9], [-4.61, 7.05, 12.9], [-9.06, 4.41, 13.9], [-6.17, 0.0, 14.03], [-8.09, 1.22, 14.82], [-8.09, 7.6, 14.82], [-7.26, 0.0, 15.02], [-4.96, 4.41, 15.27], [-5.79, 3.19, 15.47], [-5.79, 5.63, 15.47], [-8.47, 4.41, 16.26], [-6.76, 0.0, 16.39], [-6.91, 2.64, 17.37], [-6.91, 6.18, 17.37], [-5.19, 2.09, 17.95], [-5.19, 6.73, 17.95], [-6.48, 4.41, 17.98], [-8.78, 0.0, 19.24], [-7.49, 2.32, 19.26], [-7.49, 6.5, 19.26], [-4.62, 1.77, 19.85], [-4.62, 7.06, 19.85], [-9.06, 4.41, 20.83], [-6.17, 0.0, 20.96], [-8.09, 1.22, 21.75], [-8.09, 7.6, 21.75], [-7.26, 0.0, 21.95], [-4.96, 4.41, 22.2], [-5.79, 3.19, 22.4], [-5.79, 5.63, 22.4], [-8.47, 4.41, 23.19], [-6.76, 8.82, 23.33], [-6.91, 2.64, 24.32], [-6.89, 6.19, 24.32], [-5.23, 2.02, 24.93], [-5.21, 6.79, 24.93], [-6.41, 4.41, 24.89], [-8.71, 8.83, 26.17], [-7.55, 2.45, 26.22], [-7.54, 6.39, 26.22], [-4.6, 1.74, 26.83], [-4.59, 7.07, 26.85], [-6.23, 0.01, 27.53], [-8.02, 1.22, 28.62], [-8.0, 7.62, 28.63], [-7.13, 0.02, 28.74], [-6.38, 0.02, 29.96], [-4.28, 4.42, 7.1], [-0.27, 4.42, 8.39], [-1.14, 3.19, 8.6], [-1.13, 5.64, 8.6], [-3.87, 4.41, 9.52], [-2.29, 2.67, 10.37], [-2.3, 6.15, 10.38], [-0.62, 1.97, 10.98], [-0.63, 6.86, 10.99], [-1.78, 4.41, 11.04], [-4.08, 8.82, 12.33], [-2.91, 2.4, 12.29], [-2.92, 6.41, 12.3], [-0.0, 1.78, 12.9], [-0.01, 7.05, 12.9], [-4.46, 4.41, 13.9], [-1.58, 0.0, 14.03], [-3.5, 1.22, 14.82], [-3.5, 7.6, 14.82], [-2.66, 0.0, 15.02], [-0.36, 4.41, 15.27], [-1.2, 3.19, 15.47], [-1.2, 5.63, 15.47], [-3.88, 4.41, 16.26], [-2.16, 0.0, 16.39], [-2.32, 2.64, 17.37], [-2.32, 6.18, 17.37], [-0.6, 2.09, 17.95], [-0.6, 6.73, 17.95], [-1.88, 4.41, 17.98], [-4.18, 0.0, 19.24], [-2.9, 2.32, 19.26], [-2.9, 6.5, 19.26], [-0.02, 1.77, 19.85], [-0.02, 7.06, 19.85], [-4.46, 4.41, 20.83], [-1.58, 0.0, 20.96], [-3.5, 1.22, 21.75], [-3.5, 7.6, 21.75], [-2.66, 0.0, 21.95], [-0.36, 4.41, 22.2], [-1.2, 3.19, 22.4], [-1.2, 5.63, 22.4], [-3.88, 4.41, 23.19], [-2.16, 8.82, 23.33], [-2.31, 2.64, 24.32], [-2.34, 6.18, 24.31], [-0.62, 2.03, 24.92], [-0.64, 6.82, 24.89], [-1.81, 4.42, 24.89], [-4.07, 8.83, 26.19], [-2.93, 2.44, 26.22], [-2.92, 6.38, 26.21], [-0.01, 1.75, 26.83], [-0.03, 7.1, 26.77], [-1.58, 8.85, 27.59], [-3.43, 1.19, 28.65], [-3.36, 7.58, 28.59], [-2.53, 8.81, 28.77], [-1.84, 8.8, 30.02], [-13.47, 4.42, 7.1], [-9.47, 4.42, 8.39], [-10.33, 3.19, 8.6], [-10.33, 5.64, 8.6], [-13.06, 4.41, 9.52], [-11.49, 2.67, 10.37], [-11.5, 6.15, 10.38], [-9.82, 1.97, 10.98], [-9.83, 6.86, 10.99], [-10.98, 4.41, 11.04], [-13.28, 8.82, 12.33], [-12.11, 2.4, 12.29], [-12.12, 6.41, 12.3], [-9.2, 1.78, 12.9], [-9.2, 7.05, 12.9], [-13.66, 4.41, 13.9], [-10.77, 0.0, 14.03], [-12.69, 1.22, 14.82], [-12.69, 7.6, 14.82], [-11.86, 0.0, 15.02], [-9.56, 4.41, 15.27], [-10.39, 3.19, 15.47], [-10.39, 5.63, 15.47], [-13.07, 4.41, 16.26], [-11.36, 0.0, 16.39], [-11.51, 2.64, 17.37], [-11.51, 6.18, 17.37], [-9.79, 2.09, 17.95], [-9.79, 6.73, 17.95], [-11.08, 4.41, 17.98], [-13.38, 0.0, 19.24], [-12.09, 2.32, 19.26], [-12.09, 6.5, 19.26], [-9.21, 1.77, 19.85], [-9.21, 7.06, 19.85], [-13.66, 4.41, 20.83], [-10.77, 0.0, 20.96], [-12.69, 1.22, 21.75], [-12.69, 7.6, 21.75], [-11.86, 0.0, 21.95], [-9.56, 4.41, 22.2], [-10.39, 3.19, 22.4], [-10.39, 5.63, 22.4], [-13.07, 4.41, 23.19], [-11.36, 8.82, 23.33], [-11.51, 2.64, 24.32], [-11.51, 6.18, 24.3], [-9.83, 2.02, 24.93], [-9.83, 6.81, 24.93], [-11.01, 4.42, 24.89], [-13.29, 8.84, 26.15], [-12.13, 2.45, 26.22], [-12.15, 6.39, 26.2], [-9.2, 1.74, 26.83], [-9.2, 7.08, 26.82], [-10.81, 8.81, 27.62], [-12.65, 1.22, 28.59], [-12.65, 7.61, 28.62], [-11.78, 8.83, 28.78], [-11.12, 0.03, 30.04], [-11.04, 6.91, 48.74], [-9.37, 0.75, 48.6], [-12.71, 0.75, 48.58], [-11.05, 3.92, 47.72], [-7.61, 6.39, 47.74], [-7.6, 3.26, 47.44], [-7.6, 8.64, 47.61], [-11.05, 4.69, 45.59], [-11.04, 1.18, 45.55], [-11.06, 6.91, 45.44], [-7.61, 0.59, 45.45], [-9.29, 3.79, 44.51], [-5.91, 3.78, 44.53], [-7.6, 6.5, 44.27], [-7.6, 2.08, 42.33], [-9.28, 8.18, 42.07], [-5.91, 8.18, 42.08], [-7.6, 5.05, 41.17], [-11.05, 2.46, 41.12], [-11.04, 5.55, 41.06], [-11.05, 0.24, 41.02], [-7.6, 4.19, 39.07], [-7.6, 7.71, 39.02], [-7.6, 1.98, 38.97], [-11.05, 8.22, 38.91], [-9.36, 5.08, 38.0], [-12.73, 5.08, 38.0], [-11.05, 2.36, 37.75], [-11.21, 6.74, 35.8], [-9.57, 0.59, 35.6], [-13.17, 0.53, 36.08], [-11.05, 3.77, 34.55], [-7.69, 6.29, 34.77], [-7.69, 3.21, 35.05], [-7.67, 8.52, 34.81], [-10.69, 4.61, 32.42], [-10.67, 1.17, 32.55], [-10.75, 6.84, 32.52], [-7.33, 0.63, 32.8], [-8.76, 3.73, 31.69], [-5.1, 4.73, 29.25], [-7.19, 6.46, 31.56], [-4.14, 6.91, 48.74], [-2.48, 0.75, 48.6], [-5.82, 0.75, 48.58], [-4.16, 3.92, 47.72], [-0.72, 6.39, 47.74], [-0.7, 3.26, 47.44], [-0.7, 8.64, 47.61], [-4.15, 4.69, 45.59], [-4.15, 1.18, 45.55], [-4.16, 6.91, 45.44], [-0.72, 0.59, 45.45], [-2.4, 3.79, 44.51], [-12.81, 3.78, 44.53], [-0.7, 6.5, 44.27], [-0.7, 2.08, 42.33], [-2.38, 8.18, 42.07], [-12.81, 8.18, 42.08], [-0.7, 5.05, 41.17], [-4.15, 2.46, 41.12], [-4.15, 5.55, 41.06], [-4.15, 0.24, 41.02], [-0.7, 4.19, 39.07], [-0.7, 7.71, 39.02], [-0.7, 1.98, 38.97], [-4.15, 8.22, 38.91], [-2.47, 5.08, 38.0], [-5.83, 5.08, 38.0], [-4.15, 2.36, 37.75], [-4.21, 6.63, 35.46], [-2.81, 0.88, 34.92], [-6.06, 0.4, 36.19], [-5.15, 4.03, 33.07], [-0.92, 6.42, 34.58], [-0.51, 3.31, 34.25], [-0.83, 8.67, 34.51], [-3.99, 4.87, 31.27], [-4.14, 1.26, 31.84], [-3.78, 7.0, 32.0], [-0.09, 0.65, 32.54], [-2.06, 3.77, 31.09], [-12.36, 3.81, 31.14], [-0.29, 6.57, 31.32]], "largest_force_eV_per_A": 0.036}, "notes_on_the_results": {"warnings": ["The joined cell has rearranged, moving an atom of Cl in Rb₂ZnCl₄ by 2.6 Å, and another search could end elsewhere."]}, "run_times": ["structure search with the learned potential PET-MAD and D3 (264 atoms): 1,322 s on 16 vCPUs (AMD EPYC).", "r²SCAN+rVV10 potentials and edges of a bulk crystal in our DFT code, 2 runs (20 to 28 atoms): 8 to 13 s each on 16 vCPUs (AMD EPYC).", "HSE06 band edges of a bulk crystal in our DFT code (20 atoms): 12 s on 16 vCPUs (Intel Xeon).", "HSE06 band edges of a bulk crystal in our DFT code (28 atoms): 16 s on 60 vCPUs (Intel Xeon).", "r²SCAN+rVV10 relaxation of a slab in our DFT code, 3 runs (84 to 264 atoms): 70 to 3,020 s each on 16 vCPUs (AMD EPYC, Intel Xeon).", "r²SCAN+rVV10 single point of a slab in our DFT code (264 atoms): 243 s on 60 vCPUs (Intel Xeon).", "r²SCAN+rVV10 single point of a slab in our DFT code, 2 runs (84 to 180 atoms): 71 to 190 s each on 16 vCPUs (AMD EPYC, Intel Xeon)."]}